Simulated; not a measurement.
{"material": "P6₃mc CdSe(10-10) on P-3m1 Mg₃Sb₂(10-11)", "family": "junctions of semiconductors and insulators", "design": {"substrate": "Mg3Sb2", "film": "CdSe", "fit": 1}, "method": "One abrupt interface between two stoichiometric slabs in vacuum, at 0 K, with the film strained to the substrate. Indices are on the axes of each space group's standard setting. Each crystal was relaxed beforehand in r²SCAN+rVV10 in VASP. The learned potential PET-MAD ranked its faces and endings, and with D3 chose the arrangement, and but for magnetic metals and some other magnets set the film's thinning and inner displacements and each slab's far face, which DFT holds as they are. r²SCAN+rVV10 in our DFT code (PAW, 480 eV, dipole correction) relaxed up to 6 Å on each side of the interface, and the same atoms of each slab alone, for up to three pairs of endings. The values are those of the pair with the highest work of separation less the cost of its two cuts, which is the potential's less what the bare slabs gain in DFT. Band edges are those of the unstrained bulk crystals in HSE06, plus any spin–orbit shift from r²SCAN in VASP, lined up by the atoms' potentials in each slab's middle, and followed to the interface along any field there.", "check_against_measurements": {"summary": "The valence offsets were compared with published measurements on 103 pairs, whatever face was measured, and the conduction offsets on 40, many of them derived from measured gaps. They were 0.91 and 0.93 eV off (root mean square). Half of the valence offsets were within 0.38 eV, but 19 missed by over 1 eV, and the worst by 3.9 eV. Sorted afterwards, those with a face that is said to be made neutral by a partly filled plane, or with a warning of a field, did no better than predicting no change, and those with a gap of over 6 eV were about 1.2 eV off. The work and the dipole are unchecked. About a fifth of the library was added after this comparison: most of its magnets, ordered alloys and semimetals, every crystal of over 24 atoms, and those with Pr, Nd or a noble gas.", "properties": {"valence offset": {"bar": "missed, with a mean error in a change of 0.92 eV, against a bar of 0.35 and 1.76 for predicting no change", "least_change_taken_as_resolved": "0.95 eV"}, "conduction offset": {"bar": "missed, with a mean error in a change of 0.70 eV, against a bar of 0.35 and 1.42 for predicting no change", "least_change_taken_as_resolved": "0.95 eV"}}}, "warnings": ["Nothing tests whether the two crystals would react, or whether this interface could be grown. Other faces, endings or oxygen contents can give very different values."], "caution": "Some of these results are doubtful; see the notes after them.", "substrate": {"formula": "Mg3Sb2", "space_group": "P-3m1", "lattice_lengths_A": [4.559, 4.559, 7.203], "face": "(10-11)", "cells_in_the_ending": 1, "outer_planes_before_relaxing": "Mg, Sb at 0.7 Å, Mg at 1.0 Å, Sb at 1.4 Å", "hse06_gap_eV": 0.52, "r2scan_rvv10_gap_without_spin_orbit_coupling_eV": 0.54, "spin_orbit_coupling_included": true, "bare_ionisation_energy_eV": 3.73, "bare_electron_affinity_eV": 3.22}, "film": {"formula": "CdSe", "space_group": "P6_3mc", "lattice_lengths_A": [4.328, 4.328, 7.049], "face": "(10-10)", "cells_in_the_ending": 1, "outer_planes_before_relaxing": "CdSe, CdSe at 1.2 Å", "note": "The lattice lengths are the unstrained crystal's, and the bare levels the strained film's.", "hse06_gap_eV": 1.46, "r2scan_rvv10_gap_without_spin_orbit_coupling_eV": 1.08, "spin_orbit_coupling_included": true, "bare_ionisation_energy_eV": 6.22, "bare_electron_affinity_eV": 4.76}, "fit": "5 cells of CdSe(10-10) on 4 of Mg₃Sb₂(10-11), with [1-21-3] along [2-1-1-3], in 149.8 Å² and 260 atoms; the film is strained by +3.3% and −4.9% in the plane and +1.0% along its normal", "values": {"valence_offset_eV": -1.26, "conduction_offset_eV": -0.32, "work_of_separation_J_per_m2": 0.57, "shortest_distance_across_A": 2.55, "interface_dipole_eV": 1.23, "alignment": "staggered (type II), with the lower conduction edge in CdSe and the higher valence edge in Mg₃Sb₂"}, "standard_errors": {"valence_offset_eV": 0.2, "conduction_offset_eV": 0.2, "interface_dipole_eV": 0.2}, "definitions": {"valence_offset_eV": "The film's valence edge less the substrate's.", "conduction_offset_eV": "The film's conduction edge less the substrate's.", "work_of_separation_J_per_m2": "The energy to part the interface into two relaxed slabs, with the film still strained.", "shortest_distance_across_A": "The shortest distance between an atom of the substrate and one of the film.", "interface_dipole_eV": "How far joining raises the film's levels against the substrate's, from where a common vacuum level puts them.", "standard_errors": "Rough allowances for tied endings, a field in a slab, charge in r²SCAN's bands or a semimetal's gap on the k-mesh. They aren't statistical, and leave out the method's own error."}, "search": ["the learned potential PET-MAD, with D3's dispersion, relaxed 32 placings, and has a work of separation of 0.61 J/m² for this one", "Mg₃Sb₂ ends, before relaxing and in one cell of its face, in Mg, Sb at 0.7 Å, Mg at 1.0 Å, Sb at 1.4 Å", "CdSe ends, before relaxing and in one cell of its face, in CdSe, CdSe at 1.2 Å"], "other_endings": [], "bonding": "shortest distance across 2.55 Å (Se–Mg, the film's atom first); contacts within 1.17 times their covalent radii and 0.7 Å of both atoms' shortest: Se–Mg 4.0 per nm² at 2.55–2.83 Å, Cd–Sb 3.3 per nm² at 2.84–3.02 Å, Cd–Mg 1.3 per nm² at 3.08–3.14 Å", "structure": {"cell_A": [[2.28, 8.214, 0.0], [-15.957, 8.214, 0.0], [0.0, 0.0, 60.48]], "symbols": "Mg Sb Mg Sb Mg Mg Sb Mg Sb Mg Mg Sb Mg Sb Mg Mg Sb Mg Sb Mg Mg Sb Mg Sb Mg Mg Sb Mg Sb Mg Mg Sb Mg Sb Mg Mg Sb Mg Sb Mg Mg Sb Mg Sb Mg Mg Sb Mg Sb Mg Mg Sb Mg Sb Mg Mg Sb Mg Sb Mg Mg Sb Mg Sb Mg Mg Sb Mg Sb Mg Mg Sb Mg Sb Mg Mg Sb Mg Sb Mg Mg Sb Mg Sb Mg Mg Sb Mg Sb Mg Mg Sb Mg Sb Mg Mg Sb Mg Sb Mg Mg Sb Mg Sb Mg Mg Sb Mg Sb Mg Mg Sb Mg Sb Mg Mg Sb Mg Sb Mg Mg Sb Mg Sb Mg Mg Sb Mg Sb Mg Mg Sb Mg Sb Mg Mg Sb Mg Sb Mg Cd Se Cd Se Cd Se Cd Se Cd Se Cd Se Cd Se Cd Se Cd Se Cd Se Cd Se Cd Se Cd Se Cd Se Cd Se Cd Se Cd Se Cd Se Cd Se Cd Se Cd Se Cd Se Cd Se Cd Se Cd Se Cd Se Cd Se Cd Se Cd Se Cd Se Cd Se Cd Se Cd Se Cd Se Cd Se Cd Se Cd Se Cd Se Cd Se Cd Se Cd Se Cd Se Cd Se Cd Se Cd Se Cd Se Cd Se Cd Se Cd Se Cd Se Cd Se Cd Se Cd Se Cd Se Cd Se Cd Se Cd Se Cd Se Cd Se Cd Se", "substrate_atoms": 140, "positions_from_the_learned_potential_A": [[-11.4, 9.75, 7.64], [-9.12, 11.29, 8.0], [-11.4, 13.34, 8.69], [-11.4, 7.11, 8.65], [-9.12, 8.59, 9.48], [-9.12, 11.55, 10.84], [-11.4, 13.1, 11.56], [-11.39, 7.0, 11.77], [-9.12, 9.01, 12.27], [-11.4, 10.52, 12.94], [-11.4, 13.47, 14.33], [-11.4, 6.77, 15.0], [-9.12, 8.84, 15.36], [-11.4, 10.91, 15.73], [-9.12, 12.42, 16.4], [-11.4, 7.15, 17.79], [-9.12, 8.67, 18.46], [-11.4, 10.74, 18.83], [-9.12, 12.8, 19.19], [-11.4, 14.32, 19.86], [-9.12, 9.05, 21.25], [-11.4, 10.56, 21.92], [-9.12, 12.63, 22.29], [-11.4, 14.7, 22.65], [-11.4, 8.0, 23.33], [-11.4, 10.95, 24.71], [-9.15, 12.36, 25.61], [-11.33, 14.54, 25.55], [-11.46, 8.29, 26.12], [-9.16, 9.71, 26.89], [-9.08, 12.63, 28.48], [-11.18, 14.02, 30.01], [-10.83, 7.33, 30.11], [-8.9, 9.95, 29.74], [-11.49, 11.01, 30.48], [-6.84, 9.75, 7.64], [-4.56, 11.29, 8.0], [-9.12, 5.12, 8.69], [-6.84, 7.11, 8.65], [-4.56, 8.59, 9.48], [-4.56, 11.55, 10.84], [-9.12, 4.88, 11.56], [-6.83, 7.0, 11.77], [-4.56, 9.01, 12.27], [-6.84, 10.52, 12.94], [-9.12, 5.25, 14.33], [-6.84, 6.77, 15.0], [-4.56, 8.84, 15.36], [-6.84, 10.91, 15.73], [-6.84, 4.21, 16.4], [-6.84, 7.15, 17.79], [-4.56, 8.67, 18.46], [-6.84, 10.74, 18.83], [-6.84, 4.59, 19.19], [-9.12, 6.1, 19.86], [-4.56, 9.05, 21.25], [-6.84, 10.56, 21.92], [-6.84, 4.42, 22.29], [-9.12, 6.49, 22.65], [-6.84, 8.0, 23.33], [-6.84, 10.95, 24.71], [-6.82, 4.26, 25.31], [-9.2, 6.18, 25.89], [-6.84, 8.28, 26.05], [-4.55, 9.82, 26.56], [-6.61, 4.4, 28.12], [-8.93, 5.8, 28.8], [-6.8, 7.98, 28.9], [-4.46, 9.92, 29.28], [-6.39, 11.61, 30.4], [-0.0, 1.53, 7.64], [-13.68, 11.29, 8.0], [-0.0, 5.12, 8.69], [-13.68, 15.33, 8.65], [-13.68, 8.59, 9.48], [-13.68, 11.55, 10.84], [-0.0, 4.88, 11.56], [-13.67, 15.21, 11.77], [-13.68, 9.01, 12.27], [0.0, 2.31, 12.94], [-0.0, 5.25, 14.33], [-13.68, 14.98, 15.0], [-13.68, 8.84, 15.36], [-0.0, 2.69, 15.73], [-13.68, 12.42, 16.4], [-13.68, 15.37, 17.79], [-13.68, 8.67, 18.46], [0.0, 2.52, 18.83], [-13.68, 12.8, 19.19], [0.0, 6.1, 19.86], [-13.68, 9.05, 21.25], [0.0, 2.35, 21.92], [-13.68, 12.63, 22.29], [-0.0, 6.49, 22.65], [-13.68, 16.22, 23.33], [-0.0, 2.73, 24.71], [-13.62, 12.54, 25.49], [0.06, 6.36, 25.83], [0.01, 0.23, 26.09], [-13.64, 9.94, 26.89], [-13.51, 12.9, 28.39], [0.13, 6.44, 28.76], [-0.28, 0.44, 28.97], [-13.99, 10.28, 29.61], [0.09, 4.06, 30.36], [-2.28, 9.75, 7.64], [-2.28, 3.07, 8.0], [-4.56, 5.12, 8.69], [-2.28, 7.11, 8.65], [-0.0, 8.59, 9.48], [-2.28, 3.33, 10.84], [-4.56, 4.88, 11.56], [-2.28, 7.0, 11.77], [-0.0, 9.01, 12.27], [-2.28, 10.52, 12.94], [-4.56, 5.25, 14.33], [-2.28, 6.77, 15.0], [0.0, 8.84, 15.36], [-4.56, 2.69, 15.73], [-2.28, 4.21, 16.4], [-2.28, 7.15, 17.79], [0.0, 8.67, 18.46], [-4.56, 2.52, 18.83], [-2.28, 4.59, 19.19], [-4.56, 6.1, 19.86], [-0.0, 9.05, 21.25], [-4.56, 2.35, 21.92], [-2.28, 4.42, 22.29], [-4.56, 6.49, 22.65], [-2.28, 8.0, 23.33], [-4.56, 2.73, 24.71], [-2.3, 4.28, 25.45], [-4.5, 6.36, 25.54], [-2.25, 8.33, 26.08], [-2.36, 1.75, 26.86], [-2.25, 4.98, 28.23], [-4.62, 6.1, 29.39], [-2.18, 8.13, 29.7], [-2.23, 2.49, 29.65], [-4.85, 3.39, 30.44], [-0.14, 4.54, 51.96], [-1.82, 2.87, 52.84], [-0.94, 0.83, 51.46], [-0.49, 7.04, 51.28], [-1.17, 6.49, 48.78], [-3.01, 4.59, 48.9], [-2.27, 2.42, 47.58], [-1.83, 8.73, 47.55], [0.24, 4.88, 45.06], [-1.61, 2.98, 45.08], [-0.9, 0.77, 43.79], [-0.47, 7.09, 43.77], [-1.13, 6.52, 41.27], [-2.98, 4.62, 41.29], [-2.27, 2.42, 40.01], [-1.83, 8.73, 39.98], [0.24, 4.88, 37.48], [-1.61, 2.98, 37.51], [-0.86, 0.78, 36.13], [-0.47, 7.09, 36.18], [-1.2, 6.37, 33.77], [-3.1, 4.48, 33.62], [-2.34, 2.1, 32.52], [-2.03, 8.48, 32.35], [-2.88, 7.82, 51.96], [-4.56, 6.16, 52.84], [-3.67, 4.12, 51.46], [-3.23, 10.32, 51.28], [-3.9, 9.78, 48.78], [-5.74, 7.88, 48.9], [-5.0, 5.7, 47.58], [-6.85, 3.8, 47.55], [-2.49, 8.16, 45.06], [-4.34, 6.27, 45.08], [-3.64, 4.06, 43.79], [-3.2, 10.37, 43.77], [-3.86, 9.81, 41.27], [-5.71, 7.91, 41.29], [-5.0, 5.7, 40.01], [-6.85, 3.8, 39.98], [-2.49, 8.16, 37.48], [-4.34, 6.27, 37.51], [-3.66, 4.04, 36.21], [-3.24, 10.33, 36.12], [-3.97, 9.81, 33.63], [-5.92, 7.99, 33.59], [-4.88, 5.98, 32.23], [-6.85, 3.87, 32.34], [-5.61, 11.11, 51.96], [-7.29, 9.44, 52.84], [-6.41, 7.4, 51.46], [-8.25, 5.39, 51.28], [-8.92, 4.85, 48.78], [-8.48, 11.16, 48.9], [-7.74, 8.99, 47.58], [-9.58, 7.09, 47.55], [-5.23, 11.45, 45.06], [-7.08, 9.55, 45.08], [-6.37, 7.35, 43.79], [-8.22, 5.44, 43.77], [-8.88, 4.88, 41.27], [-8.45, 11.19, 41.29], [-7.74, 8.99, 40.01], [-9.58, 7.09, 39.98], [-5.23, 11.45, 37.48], [-7.08, 9.55, 37.51], [-6.29, 7.43, 36.18], [-8.13, 5.51, 36.3], [-8.68, 5.08, 33.83], [-8.28, 11.4, 33.7], [-8.06, 9.08, 32.4], [-9.81, 7.09, 32.5], [-10.63, 6.18, 51.96], [-10.03, 12.73, 52.84], [-9.15, 10.69, 51.46], [-10.98, 8.68, 51.28], [-11.65, 8.14, 48.78], [-11.21, 14.45, 48.9], [-10.47, 12.27, 47.58], [-12.32, 10.37, 47.55], [-10.24, 6.52, 45.06], [-9.82, 12.84, 45.08], [-9.11, 10.63, 43.79], [-10.95, 8.73, 43.77], [-11.61, 8.16, 41.27], [-11.18, 14.48, 41.29], [-10.47, 12.27, 40.01], [-12.32, 10.37, 39.98], [-10.24, 6.52, 37.48], [-9.82, 12.84, 37.51], [-9.01, 10.74, 36.16], [-10.82, 8.82, 36.39], [-11.59, 8.33, 33.98], [-11.22, 14.76, 34.05], [-10.2, 12.85, 32.59], [-11.89, 10.72, 32.98], [-13.36, 9.47, 51.96], [-15.04, 7.8, 52.84], [-11.88, 13.97, 51.46], [-13.72, 11.97, 51.28], [-14.39, 11.42, 48.78], [-0.27, 1.31, 48.9], [-13.21, 15.56, 47.58], [0.9, 5.44, 47.55], [-12.98, 9.81, 45.06], [-14.83, 7.91, 45.08], [-11.84, 13.92, 43.79], [-13.69, 12.01, 43.77], [-14.35, 11.45, 41.27], [-0.24, 1.34, 41.29], [-13.21, 15.56, 40.01], [0.9, 5.44, 39.98], [-12.98, 9.81, 37.48], [-14.83, 7.91, 37.51], [-11.97, 13.82, 36.38], [-13.77, 11.94, 36.19], [-14.36, 11.25, 33.67], [-0.17, 1.05, 33.52], [-13.02, 15.12, 32.16], [0.84, 5.27, 32.5]], "relaxed_positions_A": [[-11.4, 9.75, 7.64], [-9.12, 11.29, 8.0], [-11.4, 13.34, 8.69], [-11.4, 7.11, 8.65], [-9.12, 8.59, 9.48], [-9.12, 11.55, 10.84], [-11.4, 13.1, 11.56], [-11.39, 7.0, 11.77], [-9.12, 9.01, 12.27], [-11.4, 10.52, 12.94], [-11.4, 13.47, 14.33], [-11.4, 6.77, 15.0], [-9.12, 8.84, 15.36], [-11.4, 10.91, 15.73], [-9.12, 12.42, 16.4], [-11.4, 7.15, 17.79], [-9.12, 8.67, 18.46], [-11.4, 10.74, 18.83], [-9.12, 12.8, 19.19], [-11.4, 14.32, 19.86], [-9.12, 9.05, 21.25], [-11.4, 10.56, 21.92], [-9.12, 12.63, 22.29], [-11.4, 14.7, 22.65], [-11.4, 8.0, 23.33], [-11.4, 10.95, 24.71], [-9.17, 12.34, 25.63], [-11.34, 14.54, 25.55], [-11.45, 8.29, 26.13], [-9.15, 9.7, 26.89], [-9.05, 12.65, 28.48], [-11.16, 14.0, 30.05], [-10.81, 7.36, 30.12], [-8.91, 9.97, 29.75], [-11.51, 10.99, 30.53], [-6.84, 9.75, 7.64], [-4.56, 11.29, 8.0], [-9.12, 5.12, 8.69], [-6.84, 7.11, 8.65], [-4.56, 8.59, 9.48], [-4.56, 11.55, 10.84], [-9.12, 4.88, 11.56], [-6.83, 7.0, 11.77], [-4.56, 9.01, 12.27], [-6.84, 10.52, 12.94], [-9.12, 5.25, 14.33], [-6.84, 6.77, 15.0], [-4.56, 8.84, 15.36], [-6.84, 10.91, 15.73], [-6.84, 4.21, 16.4], [-6.84, 7.15, 17.79], [-4.56, 8.67, 18.46], [-6.84, 10.74, 18.83], [-6.84, 4.59, 19.19], [-9.12, 6.1, 19.86], [-4.56, 9.05, 21.25], [-6.84, 10.56, 21.92], [-6.84, 4.42, 22.29], [-9.12, 6.49, 22.65], [-6.84, 8.0, 23.33], [-6.84, 10.95, 24.71], [-6.82, 4.25, 25.33], [-9.2, 6.17, 25.9], [-6.84, 8.29, 26.04], [-4.54, 9.81, 26.58], [-6.6, 4.4, 28.12], [-8.91, 5.8, 28.84], [-6.78, 8.0, 28.91], [-4.45, 9.93, 29.31], [-6.36, 11.63, 30.44], [-0.0, 1.53, 7.64], [-13.68, 11.29, 8.0], [-0.0, 5.12, 8.69], [-13.68, 15.33, 8.65], [-13.68, 8.59, 9.48], [-13.68, 11.55, 10.84], [-0.0, 4.88, 11.56], [-13.67, 15.21, 11.77], [-13.68, 9.01, 12.27], [0.0, 2.31, 12.94], [0.0, 5.25, 14.33], [-13.68, 14.98, 15.0], [-13.68, 8.84, 15.36], [0.0, 2.69, 15.73], [-13.68, 12.42, 16.4], [-13.68, 15.37, 17.79], [-13.68, 8.67, 18.46], [0.0, 2.52, 18.83], [-13.68, 12.8, 19.19], [0.0, 6.1, 19.86], [-13.68, 9.05, 21.25], [0.0, 2.35, 21.92], [-13.68, 12.63, 22.29], [0.0, 6.49, 22.65], [-13.68, 16.22, 23.33], [0.0, 2.73, 24.71], [-13.62, 12.51, 25.53], [0.05, 6.34, 25.83], [0.02, 0.23, 26.09], [-13.64, 9.92, 26.9], [-13.53, 12.88, 28.4], [0.13, 6.43, 28.81], [-0.28, 0.44, 28.97], [-14.0, 10.26, 29.64], [0.09, 4.06, 30.39], [-2.28, 9.75, 7.64], [-2.28, 3.07, 8.0], [-4.56, 5.12, 8.69], [-2.28, 7.11, 8.65], [-0.0, 8.59, 9.48], [-2.28, 3.33, 10.84], [-4.56, 4.88, 11.56], [-2.28, 7.0, 11.77], [0.0, 9.01, 12.27], [-2.28, 10.52, 12.94], [-4.56, 5.25, 14.33], [-2.28, 6.77, 15.0], [0.0, 8.84, 15.36], [-4.56, 2.69, 15.73], [-2.28, 4.21, 16.4], [-2.28, 7.15, 17.79], [0.0, 8.67, 18.46], [-4.56, 2.52, 18.83], [-2.28, 4.59, 19.19], [-4.56, 6.1, 19.86], [0.0, 9.05, 21.25], [-4.56, 2.35, 21.92], [-2.28, 4.42, 22.29], [-4.56, 6.49, 22.65], [-2.28, 8.0, 23.33], [-4.56, 2.73, 24.71], [-2.31, 4.26, 25.48], [-4.51, 6.36, 25.55], [-2.24, 8.32, 26.08], [-2.36, 1.73, 26.86], [-2.26, 5.0, 28.25], [-4.63, 6.12, 29.41], [-2.2, 8.12, 29.72], [-2.23, 2.5, 29.66], [-4.84, 3.4, 30.45], [-0.16, 4.54, 51.97], [-1.84, 2.87, 52.85], [-0.95, 0.83, 51.46], [-0.51, 7.03, 51.29], [-1.18, 6.49, 48.78], [-3.02, 4.59, 48.91], [-2.28, 2.41, 47.58], [-1.85, 8.73, 47.56], [0.23, 4.87, 45.06], [-1.62, 2.98, 45.09], [-0.91, 0.77, 43.8], [-0.48, 7.08, 43.77], [-1.14, 6.52, 41.27], [-2.99, 4.62, 41.3], [-2.28, 2.41, 40.01], [-1.85, 8.73, 39.99], [0.23, 4.87, 37.49], [-1.62, 2.98, 37.51], [-0.87, 0.78, 36.12], [-0.47, 7.09, 36.2], [-1.2, 6.38, 33.77], [-3.1, 4.49, 33.63], [-2.33, 2.11, 32.5], [-2.02, 8.48, 32.37], [-2.89, 7.82, 51.97], [-4.57, 6.15, 52.85], [-3.69, 4.11, 51.46], [-3.24, 10.32, 51.29], [-3.92, 9.77, 48.78], [-5.76, 7.87, 48.91], [-5.02, 5.7, 47.58], [-6.86, 3.8, 47.56], [-2.51, 8.16, 45.06], [-4.36, 6.26, 45.09], [-3.65, 4.06, 43.8], [-3.22, 10.37, 43.77], [-3.88, 9.8, 41.27], [-5.73, 7.91, 41.3], [-5.02, 5.7, 40.01], [-6.86, 3.8, 39.99], [-2.51, 8.16, 37.49], [-4.36, 6.26, 37.51], [-3.67, 4.04, 36.2], [-3.25, 10.33, 36.14], [-3.96, 9.81, 33.63], [-5.92, 8.0, 33.58], [-4.9, 5.97, 32.24], [-6.84, 3.88, 32.39], [-5.63, 11.11, 51.97], [-7.31, 9.44, 52.85], [-6.42, 7.4, 51.46], [-8.26, 5.39, 51.29], [-8.93, 4.85, 48.78], [-8.49, 11.16, 48.91], [-7.75, 8.98, 47.58], [-9.6, 7.08, 47.56], [-5.24, 11.45, 45.06], [-7.09, 9.55, 45.09], [-6.39, 7.34, 43.8], [-8.23, 5.44, 43.77], [-8.89, 4.87, 41.27], [-8.46, 11.19, 41.3], [-7.75, 8.98, 40.01], [-9.6, 7.08, 39.99], [-5.24, 11.45, 37.49], [-7.09, 9.55, 37.51], [-6.3, 7.43, 36.17], [-8.13, 5.52, 36.32], [-8.69, 5.08, 33.84], [-8.28, 11.4, 33.7], [-8.06, 9.09, 32.38], [-9.8, 7.1, 32.52], [-10.64, 6.18, 51.97], [-10.04, 12.73, 52.85], [-9.16, 10.68, 51.46], [-10.99, 8.68, 51.29], [-11.67, 8.13, 48.78], [-11.23, 14.45, 48.91], [-10.49, 12.27, 47.58], [-12.33, 10.37, 47.56], [-10.26, 6.52, 45.06], [-9.83, 12.83, 45.09], [-9.12, 10.63, 43.8], [-10.97, 8.73, 43.77], [-11.63, 8.16, 41.27], [-11.2, 14.48, 41.3], [-10.49, 12.27, 40.01], [-12.33, 10.37, 39.99], [-10.26, 6.52, 37.49], [-9.83, 12.83, 37.51], [-9.03, 10.74, 36.15], [-10.82, 8.82, 36.42], [-11.58, 8.33, 33.99], [-11.22, 14.77, 34.06], [-10.21, 12.86, 32.6], [-11.89, 10.73, 33.04], [-13.38, 9.46, 51.97], [-15.06, 7.8, 52.85], [-11.9, 13.97, 51.46], [-13.73, 11.96, 51.29], [-14.4, 11.42, 48.78], [-0.29, 1.3, 48.91], [-13.22, 15.56, 47.58], [0.89, 5.44, 47.56], [-12.99, 9.8, 45.06], [-14.84, 7.91, 45.09], [-11.86, 13.91, 43.8], [-13.7, 12.01, 43.77], [-14.36, 11.45, 41.27], [-0.26, 1.33, 41.3], [-13.22, 15.56, 40.01], [0.89, 5.44, 39.99], [-12.99, 9.8, 37.49], [-14.84, 7.91, 37.51], [-11.98, 13.81, 36.37], [-13.79, 11.94, 36.21], [-14.36, 11.25, 33.67], [-0.17, 1.06, 33.53], [-13.02, 15.11, 32.15], [0.84, 5.28, 32.53]], "largest_force_eV_per_A": 0.031}, "notes_on_the_results": {"warnings": ["In r²SCAN's narrower gaps the two crystals' bands overlap, so charge that passes between them may make the offsets too small.", "The joined cell has rearranged, moving an atom of Mg in Mg₃Sb₂ by 1.4 Å, and another search could end elsewhere."]}, "run_times": ["structure search with the learned potential PET-MAD and D3 (260 atoms): 319 s on 16 vCPUs (AMD EPYC).", "r²SCAN+rVV10 potentials and edges of a bulk crystal in our DFT code, 2 runs (4 to 5 atoms): 6 to 9 s each on 16 vCPUs (AMD EPYC).", "HSE06 band edges of a bulk crystal in our DFT code, 2 runs (4 to 5 atoms): 8 to 26 s each on 16 vCPUs (AMD EPYC, Intel Xeon).", "r²SCAN+rVV10 relaxation of a slab in our DFT code (260 atoms): 529 s on 60 vCPUs (AMD EPYC).", "r²SCAN+rVV10 single point of a slab in our DFT code (260 atoms): 631 s on 60 vCPUs (AMD EPYC).", "r²SCAN+rVV10 relaxation of a slab in our DFT code, 2 runs (120 to 140 atoms): 225 to 321 s each on 16 vCPUs (Intel Xeon).", "r²SCAN+rVV10 single point of a slab in our DFT code, 2 runs (120 to 140 atoms): 192 to 224 s each on 16 vCPUs (AMD EPYC).", "r²SCAN+rVV10 relaxation of a slab in our DFT code, with no result as it stopped with an error, 2 runs: 379 to 526 s each on 16 vCPUs (AMD EPYC)."]}